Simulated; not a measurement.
{"formula": "In4B6O15", "space_group": "R3", "property": "elastic stiffness", "method": {"name": "r²SCAN, from the stresses under strains of about 1% with the atoms relaxed, at 0 K", "program": "dft", "known_error": "In our tests of r²SCAN on semiconductors and insulators without moments, the bulk modulus was typically 6% from the measured one (167 crystals), and the shear modulus 4%, mostly too high (57)."}, "notes": ["The constants are the independent ones, in Voigt's notation, with x along a and y in the plane of a and b.", "The first three moduli are a polycrystal's, as Hill's means of Reuss's and Voigt's bounds, and they give the sound speeds and the Debye temperature. The hydrostatic bulk modulus is a single crystal's, in the limit of zero pressure. The minimum conductivity is Cahill's estimate of what vibrations alone would carry in the same solid fully disordered, at high temperature, and isn't the crystal's.", "An elastically stable crystal can still have unstable vibrations.", "The remaining notes are on the crystal's structure and ground state.", "The gap in r²SCAN is typically 20 to 30% too narrow, by our tests."], "caution": "Some of these results are doubtful; see the notes after them.", "structure": {"cell": {"a": 13.006, "c": 6.748}, "sites": [["In", "3a", 0, 0, 0], ["In", "9b", 0.0396, 0.7803, 0.0624], ["B", "9b", 0.1783, 0.051, 0.3234], ["B", "9b", 0.1884, 0.7168, 0.3219], ["O", "9b", 0.0447, 0.1476, 0.2064], ["O", "9b", 0.0753, 0.6871, 0.276], ["O", "9b", 0.1483, 0.1262, 0.8433], ["O", "9b", 0.1599, 0.0493, 0.5267], ["O", "9b", 0.1837, 0.7878, 0.9009]], "relaxed_in": "r²SCAN", "starting_structure": "a guess, made by putting other elements into another crystal's structure, and relaxing or resizing it with learned potentials"}, "values": {"bulk_modulus_GPa": 73.3, "shear_modulus_GPa": 36.8, "young_modulus_GPa": 94.5, "poisson_ratio": 0.29, "elastically_stable": true, "elastic_constants_GPa": {"C11": 88.2, "C12": 37.7, "C13": 72.1, "C33": 218, "C44": 58.1, "C14": -14.0, "C15": 1.7}, "density_g_per_cm3": 3.85, "hydrostatic_bulk_modulus_GPa": 62.4, "bulk_modulus_bounds_GPa": [62.4, 84.2], "shear_modulus_bounds_GPa": [31.1, 42.4], "universal_anisotropy_index": 2.2, "bulk_over_shear_modulus": 1.99, "young_moduli_along_x_y_z_GPa": [56.0, 56.0, 135], "linear_compressibilities_along_x_y_z_per_TPa": [8.56, 8.56, -1.07], "longitudinal_sound_speed_km_per_s": 5.64, "transverse_sound_speed_km_per_s": 3.09, "mean_sound_speed_km_per_s": 3.44, "debye_temperature_K": 434, "minimum_lattice_thermal_conductivity_W_per_m_K": 1.2}, "ground_state": {"method": "r²SCAN", "program": "dft", "energy_above_hull_meV_per_atom": 100, "magnetic_order": "none"}, "notes_on_the_results": {"notes": ["The crystal is so anisotropic that its polycrystal's moduli are only a rough guide."]}, "run_times": {"this_property": ["r²SCAN relaxation in a fixed cell for the elastic constants, 5 runs (25 atoms, 80 k-points): from 16 s (3 steps) to 51 s (5 steps) on 16 vCPUs, summing to 3.2 min."]}}